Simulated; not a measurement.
{"property": "segregation of a dopant, solute or vacancy to a planar fault", "host": "SiC", "host_structure": "4H", "fault": "quadruple Shockley stacking fault (4,4) on (0 0 0 1)", "guest": "Bi on a site of Si, at a charge of +1", "series": ["Guests on sites of Si at the quadruple Shockley stacking fault (4,4) on (0 0 0 1) in 4H-SiC"], "definition": "A segregation energy is that of the cell with the guest at a site, less that with it at the reference, 14.2 Å from the fault's middle. A negative one means that the fault binds the guest. The fault's numbers are Zhdanov's, counted towards the Si face. The cell has a uniform background of opposite charge, and no free carriers. The record is for this charge alone, which needn't be the stable one. The fault is polar: in r²SCAN an electron's potential energy steps by −0.251 eV across it, as the height rises towards the cation face. So a positive guest lies 0.251 eV higher anywhere above the fault, until free carriers screen the step. Its energies are shifted to count from the crystal on the other side, with the repeated cell's own field taken out. Every method takes r²SCAN's step, so they agree more than they otherwise would. The perfect crystal has two unlike sites, and the reference is the lower, which is hexagonal. Far from the fault the cubic one lies 0.085 eV higher in r²SCAN, and that much of such a site's energy isn't the fault's doing.", "method": "r²SCAN in VASP 6.6.1, with plane waves and PAW, in a fixed periodic cell of 288 sites, in which the faults lie 30 Å apart and the guest 10.7 Å from its images. The learned potential PET-MAD, which knows no charge, relaxed 24 starts, with the guest or its neighbours pushed off each site. r²SCAN relaxed every atom, from each ideal site, shaken and without symmetry. It took the PAW files C, Si and Bi_d, and our own optimiser moved the atoms. Any Bader charges are critic2's, on VASP's grid, and any moments are within the PAW spheres. The plane waves had a cutoff of 500 eV, with Gaussian smearing of 0.01 eV, and energies are taken to zero width. The k-mesh was 2×2×1, shifted off Γ. Each final structure was run with and without spin, unless it had closed shells and a gap of over 0.4 eV, and the lower state kept. HSE06 and PBEsol repeated the main sites as single points on r²SCAN's structures, at 500 and 500 eV. The structures were scaled by 1.001 for PBEsol, which brings the pure host to that functional's own volume. HSE06 began from r²SCAN's spin, at the one k-point (¼, ¼, ¼) and with a coarser grid for the orbitals, and its energies add r²SCAN's change from those to its own mesh and grid. There is no spin–orbit coupling, and no vibration or temperature. Neighbours are listed out to 2.30 Å, or to 1.22 times the nearest one's distance if that is more. The clean fault's and the perfect crystal's values are from smaller cells, with their own meshes and cutoffs. VASP's warning BRMIX is harmless where it comes from starting a charged cell with neutral atoms' densities.", "known_errors": "No segregation energy has been checked against a measurement. Wider or longer cells moved ten guests' energies by 0.003 eV (3%) on average, and at most by 0.019. A search with about three times the starts, and harder shakes, changed one of 32 cases drawn at random by over 0.01 eV: an interstitial H, by 0.08. None of those guests had a lone pair. Any checks and tests that are quoted were made in another program, our DFT code, on like cells. On 33 cases in semiconductors, the two programs' segregation energies differed on average by 0.005 eV (2%) in r²SCAN and 0.004 (2%) in HSE06, and at most by 0.04 of 1.5 eV.", "segregation_energy_on_the_site_nearest_the_fault's_middle_eV": {"r2SCAN": 0.126, "HSE06": 0.127, "PBEsol": 0.125}, "agreement": "The methods agree on the sign. They span 0.002, or 2% of their mean size.", "sites": [{"height_ang": -0.95, "segregation_energy_eV": {"r2SCAN": 0.126, "HSE06": 0.127, "PBEsol": 0.125}, "r2SCAN": {"without_the_guest": {"stacking": "hexagonal", "neighbours_ang": "3 C at 1.885, 1 C at 1.893"}, "neighbours_ang": "3 C at 2.139, 1 C at 2.146", "move_off_the_site_ang": 0.0, "bader_charge_e": 1.3, "gap_on_a_mesh_that_misses_the_band_edges_eV": 2.24}}, {"height_ang": 1.57, "segregation_energy_eV": {"r2SCAN": 0.2, "HSE06": 0.196, "PBEsol": 0.197}, "r2SCAN": {"without_the_guest": {"stacking": "cubic", "neighbours_ang": "4 C at 1.884"}, "neighbours_ang": "4 C at 2.136", "move_off_the_site_ang": 0.02, "bader_charge_e": 1.4, "gap_on_a_mesh_that_misses_the_band_edges_eV": 2.17}}, {"height_ang": -3.46, "segregation_energy_eV": {"r2SCAN": 0.145}, "r2SCAN": {"without_the_guest": {"stacking": "cubic", "neighbours_ang": "4 C at 1.884"}, "neighbours_ang": "4 C at 2.137", "move_off_the_site_ang": 0.0, "bader_charge_e": 1.3, "gap_on_a_mesh_that_misses_the_band_edges_eV": 2.21}}, {"height_ang": 4.09, "segregation_energy_eV": {"r2SCAN": 0.195}, "r2SCAN": {"without_the_guest": {"stacking": "cubic", "neighbours_ang": "3 C at 1.883, 1 C at 1.888"}, "neighbours_ang": "3 C at 2.137, 1 C at 2.142", "move_off_the_site_ang": 0.0, "bader_charge_e": 1.3, "gap_on_a_mesh_that_misses_the_band_edges_eV": 2.13}}, {"height_ang": -13.53, "segregation_energy_eV": {"r2SCAN": 0.085}, "r2SCAN": {"without_the_guest": {"stacking": "cubic", "neighbours_ang": "4 C at 1.884"}, "neighbours_ang": "4 C at 2.134", "move_off_the_site_ang": 0.01, "bader_charge_e": 1.4, "gap_on_a_mesh_that_misses_the_band_edges_eV": 2.38}}, {"height_ang": 14.15, "role": "the reference", "stands_at_eV": 0.251, "r2SCAN": {"without_the_guest": {"stacking": "hexagonal", "neighbours_ang": "3 C at 1.885, 1 C at 1.892"}, "neighbours_ang": "3 C at 2.139, 1 C at 2.145", "move_off_the_site_ang": 0.0, "bader_charge_e": 1.3, "gap_on_a_mesh_that_misses_the_band_edges_eV": 2.44}}], "clean_fault_r2SCAN": {"energy_mJ_per_m2": -4.2, "expansion_along_the_normal_ang": -0.015, "volume_for_each_site_ang3": 10.31}, "perfect_crystal_r2SCAN": {"space_group": "P6_3mc (186)", "unstrained_cell_to_which_the_indices_refer": {"a_ang": 3.076, "b_ang": 3.076, "c_ang": 10.071, "alpha": 90.0, "beta": 90.0, "gamma": 120.0}, "bulk_modulus_at_fixed_shape_and_sites_GPa": 228, "unstrained_gap_on_its_own_denser_mesh_eV": 2.61}, "structures_r2SCAN": {"about": "The atoms are those nearest the guest, in Å from it, with z along the fault's normal.", "cell_ang": [[9.228, -5.328, 0.0], [0.0, 10.655, 0.0], [0.0, 0.0, 30.199]], "at_a_height_of_-0.95_ang": ["Bi 0.000 0.000 0.000", "C -1.742 -1.006 -0.728", "C 0.000 2.011 -0.728", "C 1.742 -1.006 -0.728", "C 0.000 0.000 2.146", "Si 1.566 2.729 -0.005", "Si 3.147 -0.007 -0.005", "Si -1.580 -2.721 -0.005", "Si 1.580 -2.721 -0.005", "Si -3.147 -0.007 -0.005", "Si -1.567 2.729 -0.005", "Si -1.578 -0.911 2.589", "Si 0.000 1.822 2.590", "Si 1.577 -0.911 2.589", "Si -1.574 -0.908 -2.597", "Si 0.000 1.818 -2.597", "Si 1.574 -0.908 -2.597"], "at_the_reference": ["Bi 0.000 0.000 0.000", "C -1.742 -1.005 -0.729", "C 1.742 -1.005 -0.729", "C 0.000 2.011 -0.729", "C 0.000 0.000 2.145", "Si -1.580 -2.721 -0.005", "Si 1.567 2.729 -0.005", "Si 3.147 -0.007 -0.005", "Si 1.580 -2.721 -0.005", "Si -3.147 -0.008 -0.005", "Si -1.566 2.729 -0.005", "Si -1.577 -0.911 2.588", "Si 1.578 -0.911 2.588", "Si 0.000 1.821 2.588", "Si 1.574 -0.909 -2.599", "Si -1.575 -0.909 -2.599", "Si 0.000 1.819 -2.598"]}, "run_times": ["r²SCAN relaxation of the perfect crystal, in VASP (8 atoms): 614 s on 16 vCPUs (AMD EPYC).", "r²SCAN relaxation of a fault, with single points of it and of the perfect crystal, in VASP, 2 runs (24 to 48 atoms): 314 to 863 s each on 32 vCPUs (AMD EPYC).", "a search of a guest's sites and forms on the learned potential PET-MAD (288 atoms): 144 s on 16 vCPUs (AMD EPYC).", "r²SCAN runs of the wide cell without a guest, in VASP, 2 runs (288 atoms): 626 to 7,071 s each on 32 vCPUs (AMD EPYC, Intel Xeon).", "r²SCAN relaxation and single point of a guest at one site, in VASP, 6 runs (288 atoms): 4,486 to 6,874 s each on 32 vCPUs (AMD EPYC).", "HSE06 single points on r²SCAN's structures, in VASP, 3 runs (288 atoms): 2,485 to 3,234 s each on 32 vCPUs (AMD EPYC, Intel Xeon).", "PBEsol search for the perfect crystal's volume, in VASP (8 atoms): 41 s on 16 vCPUs (AMD EPYC).", "PBEsol single points on r²SCAN's structures, in VASP, 3 runs (288 atoms): 396 to 539 s each on 32 vCPUs (AMD EPYC)."]}